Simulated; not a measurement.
{"formula": "CuAl5Te8", "space_group": "C2", "property": "phonon spectrum", "method": {"name": "harmonic phonons by finite displacements in r²SCAN+rVV10", "program": "The DFT code for the forces and phonopy 4.13 for the interpolation, with our own scripts for the force constants and sums", "known_error": "In our tests of r²SCAN on insulators without moments, the highest optical frequency at Γ, without any longitudinal shift, was typically 1.3% from the measured one (91 crystals) and the entropy at 298 K 1.2% (62), with nine in ten within about 6 and 4%, but one soft polar mode was 30% too low."}, "notes": ["The force constants are from frozen waves at 6 distinct wavevectors, on a superlattice that is at least 14 Å across.", "The LO–TO splitting is from Born charges and ε∞ found by perturbation theory with r²SCAN.", "The optical frequencies at Γ are without the shift of the longitudinal modes.", "The sums over the modes are given whether or not the crystal survives to each temperature, and leave out anharmonicity and thermal expansion.", "An instability between the calculated wavevectors could be missed, as could a weak one to a uniform strain.", "The Debye temperature is that of a Debye spectrum with the same mean frequency, and can lie far from the usual one, which rests on the sound waves.", "The dispersion's lines are in the reciprocal axes of the conventional cell, and run from Γ up to the wave that doubles the primitive cell. A point with * is interpolated, which is least sure for the lowest branches, and can make a real mode imaginary. At ζ = 0 the longitudinal modes have their shift for that direction.", "Wavevectors q are in the reciprocal axes of the conventional cell. After ≡ comes the shortest equivalent one.", "The values leave out spin–orbit coupling.", "The remaining notes are on the crystal's structure and ground state.", "r²SCAN+rVV10 puts Cu's and Ag's filled d levels too high, so such a compound's gap is typically 0.6 to 1.1 eV too narrow, and can close.", "With spin–orbit coupling a gap in r²SCAN+rVV10 is usually too narrow, so it needn't be nearer the real one than the gap without."], "values": {"has_imaginary_modes": false, "highest_frequency_cm-1": 363, "optical_frequencies_at_gamma_cm-1": [39, 46, 49, 53, 57, 58, 67, 68, 77, 81, 86, 89, 91, 101, 104, 105, 127, 136, 138, 142, 147, 152, 156, 168, 249, 255, 258, 266, 285, 292, 298, 302, 317, 320, 329, 341, 342, 345, 349], "highest_longitudinal_frequency_at_gamma_cm-1": 361, "frequencies_at_zone_boundary_cm-1": {"q = (0, 0, 1/2)": [31, 32, 45, 46, 57, 57, 60, 61, 61, 68, 70, 73, 82, 83, 89, 89, 100, 102, 111, 114, 133, 137, 141, 142, 155, 160, 164, 251, 253, 264, 266, 287, 290, 297, 312, 314, 320, 326, 336, 337, 347, 353], "q = (1/2, 1/2, 0)": [35, 37, 39, 40, 56, 57, 62, 64, 67, 68, 76, 77, 80, 84, 86, 89, 98, 99, 112, 120, 132, 134, 138, 139, 154, 161, 165, 247, 255, 259, 277, 284, 293, 294, 312, 316, 324, 324, 336, 343, 347, 361], "q = (1, 0, 0) ≡ (0, 1, 0)": [41, 45, 49, 50, 54, 57, 57, 57, 59, 61, 67, 69, 72, 76, 79, 84, 87, 103, 111, 127, 134, 138, 142, 147, 153, 156, 167, 244, 255, 262, 276, 285, 285, 308, 310, 318, 320, 332, 346, 351, 354, 363], "q = (1/2, 1/2, 1/2)": [45, 47, 55, 57, 58, 59, 64, 67, 72, 75, 76, 78, 80, 81, 88, 91, 99, 102, 111, 118, 120, 123, 138, 138, 159, 161, 162, 247, 251, 263, 277, 284, 288, 298, 308, 311, 318, 327, 330, 333, 348, 361], "q = (1, 0, 1/2) ≡ (0, 1, 1/2)": [47, 50, 52, 52, 54, 57, 60, 62, 67, 69, 72, 76, 77, 79, 80, 85, 96, 97, 119, 128, 132, 132, 133, 134, 154, 162, 165, 246, 251, 261, 282, 282, 295, 301, 305, 309, 329, 331, 340, 341, 351, 360]}, "dispersion_cm-1": {"(ζ, 0, 0)": {"ζ = 0": [0, 0, 0, 39, 46, 49, 53, 57, 58, 67, 69, 77, 81, 86, 89, 91, 101, 104, 105, 127, 136, 138, 143, 147, 152, 157, 168, 249, 255, 258, 277, 285, 295, 298, 302, 318, 322, 329, 342, 342, 345, 361], "ζ = 1/2*": [32, 46, 50, 52, 53, 58, 60, 61, 65, 68, 72, 74, 75, 81, 84, 89, 96, 100, 111, 125, 132, 132, 136, 142, 154, 161, 165, 247, 255, 260, 279, 284, 288, 299, 311, 315, 323, 326, 335, 343, 352, 358], "ζ = 1": [41, 45, 49, 50, 54, 57, 57, 57, 59, 61, 67, 69, 72, 76, 79, 84, 87, 103, 111, 127, 134, 138, 142, 147, 153, 156, 167, 244, 255, 262, 276, 285, 285, 308, 310, 318, 320, 332, 346, 351, 354, 363]}, "(0, ζ, 0)": {"ζ = 0": [0, 0, 0, 39, 46, 49, 53, 57, 58, 67, 68, 77, 81, 86, 89, 91, 102, 104, 105, 127, 136, 138, 143, 147, 152, 156, 168, 249, 255, 266, 276, 289, 292, 299, 302, 317, 320, 330, 341, 345, 349, 353], "ζ = 1/2*": [30, 32, 47, 49, 50, 51, 52, 60, 63, 65, 67, 68, 71, 79, 80, 81, 90, 109, 113, 134, 136, 137, 140, 143, 153, 156, 168, 245, 255, 264, 276, 287, 287, 303, 307, 321, 326, 327, 346, 347, 351, 356], "ζ = 1": [41, 45, 49, 50, 54, 57, 57, 57, 59, 61, 67, 69, 72, 76, 79, 84, 87, 103, 111, 127, 134, 138, 142, 147, 153, 156, 167, 244, 255, 262, 276, 285, 285, 308, 310, 318, 320, 332, 346, 351, 354, 363]}, "(0, 0, ζ)": {"ζ = 0": [0, 0, 0, 39, 46, 49, 53, 57, 58, 67, 69, 77, 81, 86, 89, 91, 101, 104, 105, 127, 136, 138, 143, 147, 153, 156, 168, 251, 258, 260, 266, 285, 296, 298, 302, 320, 326, 329, 342, 345, 349, 351], "ζ = 1/4*": [17, 24, 36, 40, 51, 56, 56, 58, 62, 68, 70, 73, 79, 84, 87, 93, 100, 104, 107, 122, 134, 139, 140, 145, 154, 158, 166, 251, 255, 263, 266, 285, 294, 297, 305, 320, 324, 329, 337, 342, 348, 352], "ζ = 1/2": [31, 32, 45, 46, 57, 57, 60, 61, 61, 68, 70, 73, 82, 83, 89, 89, 100, 102, 111, 114, 133, 137, 141, 142, 155, 160, 164, 251, 253, 264, 266, 287, 290, 297, 312, 314, 320, 326, 336, 337, 347, 353]}}, "density_of_states": {"bin_width_cm-1": 20, "percent_of_modes": [0, 2, 13, 16, 9, 5, 10, 5, 3, 0, 0, 0, 5, 4, 6, 6, 7, 6, 1]}, "mean_frequency_cm-1": 168, "mean_frequency_by_element_cm-1": {"Cu": 122, "Al": 277, "Te": 105}, "debye_temperature_of_the_mean_frequency_K": 322, "widest_gap_cm-1": 76, "branch_groups": [{"branches": 27, "range_cm-1": [0, 168], "kinetic_energy_percent": {"Te": 82, "Cu": 11}}, {"branches": 15, "range_cm-1": [244, 363], "kinetic_energy_percent": {"Al": 88, "Te": 12}}], "zero_point_energy_meV_per_atom": 31.2, "vibrational_free_energy_meV_per_atom": {"50 K": 30, "100 K": 25, "200 K": 2, "298 K": -32, "600 K": -177, "1000 K": -428}, "vibrational_entropy_J_per_K_mol_atoms": {"50 K": 6.2, "100 K": 15.0, "200 K": 28.1, "298 K": 37.1, "600 K": 53.8, "1000 K": 66.4}, "isochoric_heat_capacity_J_per_K_mol_atoms": {"50 K": 9.6, "100 K": 16.0, "200 K": 21.4, "298 K": 23.2, "600 K": 24.5, "1000 K": 24.8}, "isochoric_specific_heat_at_298_K_J_per_g_K": 0.266, "mean_on_site_force_constant_N_per_m": {"Cu": 65, "Al": 133, "Te": 115}, "rms_displacement_along_one_axis_at_298_K_Å": {"Cu": 0.134, "Al": 0.112, "Te": 0.109}, "rms_displacement_along_one_axis_at_0_K_Å": {"Cu": 0.053, "Al": 0.055, "Te": 0.041}, "rms_displacement_by_axis_at_298_K_Å": {"Cu": {"a": 0.135, "b": 0.134, "c": 0.134}, "Al": {"a": 0.113, "b": 0.111, "c": 0.112}, "Te": {"a": 0.11, "b": 0.11, "c": 0.109}}}, "structure": {"cell": {"a": 8.445, "b": 11.824, "c": 8.45, "beta": 89.91}, "sites": [["Cu", "2a", 0, 0, 0], ["Al", "2a", 0, 0.488, 0], ["Al", "2b", 0, 0.0107, 0.5], ["Al", "2b", 0, 0.499, 0.5], ["Al", "4c", 0.237, 0.2493, 0.7545], ["Te", "4c", 0.009, 0.6318, 0.7524], ["Te", "4c", 0.0194, 0.1299, 0.2441], ["Te", "4c", 0.243, 0.8686, 0.9879], ["Te", "4c", 0.2466, 0.8678, 0.5146]], "relaxed_in": "r²SCAN+rVV10", "starting_structure": "a guess, made by putting other elements into another crystal's structure, and relaxing or resizing it with learned potentials"}, "ground_state": {"method": "r²SCAN+rVV10", "program": "dft", "energy_above_hull_meV_per_atom": 0, "magnetic_order": "none"}, "notes_on_the_results": {"notes": ["The zone's boundary is listed only where a wave doubles the cell. The softest mode there has 79% of its kinetic energy on Te and 12% on Cu, and moves the atoms mostly along a."]}, "run_times": {"this_property": ["r²SCAN+rVV10 single point, 196 runs: from 13 s (14 atoms, 64 k-points) to 2.9 min (28 atoms, 32 k-points) on 16 vCPUs, summing to 2.1 h.", "r²SCAN DFPT permittivity and Born charges with their ground state (14 atoms, 63 k-points, further k-points of its own for the field's response): 1.9 min on 16 vCPUs (Intel Xeon).", "phonopy, phonon spectrum and thermal properties from given force constants (14 atoms): 4 s on 4 vCPUs (AMD EPYC).", "phonopy, phonon density of states from given force constants (14 atoms): 3 s on 4 vCPUs (AMD EPYC).", "phonopy, phonon dispersion from given force constants (14 atoms): 2 s on 4 vCPUs (AMD EPYC).", "Together these used 35 vCPU-hours."]}}